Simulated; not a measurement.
{"material": "P6₃/mmc AgCoO₂(10-12) on Fm-3m MgSe(100)", "family": "junctions of semiconductors and insulators", "design": {"substrate": "MgSe", "film": "AgCoO2", "fit": 1}, "method": "One abrupt interface between two stoichiometric slabs in vacuum, at 0 K, with the film strained to the substrate. Indices are on the axes of each space group's standard setting. Each crystal was relaxed beforehand in r²SCAN+rVV10 in VASP. The learned potential PET-MAD ranked its faces and endings, and with D3 chose the arrangement, and but for magnetic metals and some other magnets set the film's thinning and inner displacements and each slab's far face, which DFT holds as they are. r²SCAN+rVV10 in our DFT code (PAW, 480 eV, dipole correction) relaxed up to 6 Å on each side of the interface, and the same atoms of each slab alone, for up to three pairs of endings. The values are those of the pair with the highest work of separation less the cost of its two cuts, which is the potential's less what the bare slabs gain in DFT. Band edges are those of the unstrained bulk crystals in HSE06, plus any spin–orbit shift from r²SCAN in VASP, lined up by the atoms' potentials in each slab's middle, and followed to the interface along any field there.", "check_against_measurements": {"summary": "The valence offsets were compared with published measurements on 103 pairs, whatever face was measured, and the conduction offsets on 40, many of them derived from measured gaps. They were 0.91 and 0.93 eV off (root mean square). Half of the valence offsets were within 0.38 eV, but 19 missed by over 1 eV, and the worst by 3.9 eV. Sorted afterwards, those with a face that is said to be made neutral by a partly filled plane, or with a warning of a field, did no better than predicting no change, and those with a gap of over 6 eV were about 1.2 eV off. The work and the dipole are unchecked. About a fifth of the library was added after this comparison: most of its magnets, ordered alloys and semimetals, every crystal of over 24 atoms, and those with Pr, Nd or a noble gas.", "properties": {"valence offset": {"bar": "missed, with a mean error in a change of 0.92 eV, against a bar of 0.35 and 1.76 for predicting no change", "least_change_taken_as_resolved": "0.95 eV"}, "conduction offset": {"bar": "missed, with a mean error in a change of 0.70 eV, against a bar of 0.35 and 1.42 for predicting no change", "least_change_taken_as_resolved": "0.95 eV"}}}, "known_limit": "Our DFT code often warns that a k-mesh, which is shifted off Γ, lacks the crystal's symmetry. For 107 bulk crystals with that warning, the HSE06 gaps were within 0.1 eV of VASP's. Its effect on the slabs is untested.", "warnings": ["Nothing tests how far the two crystals would react in time, or whether this interface could be grown. Other faces, endings or oxygen contents can give very different values."], "caution": "Some of these results are doubtful; see the notes after them.", "substrate": {"formula": "MgSe", "space_group": "Fm-3m", "lattice_lengths_A": [5.451, 5.451, 5.451], "face": "(100)", "cells_in_the_ending": 1, "outer_planes_before_relaxing": "MgSe, MgSe at 2.7 Å", "on_the_relaxed_bare_face": "each element's outermost atom lies at a depth of 0.0 Å for Se and 0.2 Å for Mg", "hse06_gap_eV": 2.54, "r2scan_rvv10_gap_without_spin_orbit_coupling_eV": 2.47, "spin_orbit_coupling_included": true, "bare_ionisation_energy_eV": 5.5, "bare_electron_affinity_eV": 2.96}, "film": {"formula": "AgCoO2", "space_group": "P6_3/mmc", "lattice_lengths_A": [2.853, 2.853, 12.242], "face": "(10-12)", "cells_in_the_ending": 1, "outer_planes_before_relaxing": "O, AgO at 0.7 Å, Co₂ at 1.1 Å, AgO at 1.5 Å (the cut goes through a plane of O₂, and leaves it partly filled, with O)", "on_the_relaxed_bare_face": "each element's outermost atom lies at a depth of 0.0 Å for O, 0.7 Å for Ag and 1.1 Å for Co", "note": "The lattice lengths are the unstrained crystal's, and the bare levels the strained film's.", "hse06_gap_eV": 2.8, "r2scan_rvv10_gap_without_spin_orbit_coupling_eV": 1.12, "spin_orbit_coupling_included": true, "bare_ionisation_energy_eV": 6.98, "bare_electron_affinity_eV": 4.19}, "fit": "2 cells of AgCoO₂(10-12) on 5 of MgSe(100), with [1-210] along [001], in 74.3 Å² and 230 atoms; the film is strained by +3.2% and −4.5% in the plane and +0.4% along its normal", "values": {"valence_offset_eV": -1.04, "conduction_offset_eV": -0.78, "work_of_separation_J_per_m2": 1.02, "shortest_distance_across_A": 1.95, "interface_dipole_eV": 0.44, "alignment": "staggered (type II), with the lower conduction edge in AgCoO₂ and the higher valence edge in MgSe"}, "standard_errors": {}, "definitions": {"valence_offset_eV": "The film's valence edge less the substrate's.", "conduction_offset_eV": "The film's conduction edge less the substrate's.", "work_of_separation_J_per_m2": "The energy to part the interface into two relaxed slabs, with the film still strained.", "shortest_distance_across_A": "The shortest distance between an atom of the substrate and one of the film.", "interface_dipole_eV": "How far joining raises the film's levels against the substrate's, from where a common vacuum level puts them."}, "search": ["the learned potential PET-MAD, with D3's dispersion, relaxed 32 placings of 2 pairs of endings, and has a work of separation of 1.00 J/m² for this one", "MgSe ends, before relaxing and in one cell of its face, in MgSe, MgSe at 2.7 Å", "AgCoO₂ ends, before relaxing and in one cell of its face, in O, AgO at 0.7 Å, Co₂ at 1.1 Å, AgO at 1.5 Å (the cut goes through a plane of O₂, and leaves it partly filled, with O)"], "other_endings": ["in the same DFT with AgCoO₂ ending in Ag, O at 0.8 Å, O at 1.5 Å, Co₂ at 1.9 Å (the cut goes through a plane of O₂, and leaves it partly filled, with O), which ranks 0.28 J/m² behind: valence offset −0.79 eV, conduction offset −0.53 eV, dipole −0.15 eV and work of separation 0.69 J/m², with a bare ionisation energy of 6.14 eV for AgCoO₂ and O–Mg nearest across (its joined cell's furthest atom, of Mg, moved 1.49 Å; less sure, for states deep in a bare slab's gap and a rearranged joined cell)"], "bonding": "shortest distance across 1.95 Å (O–Mg, the film's atom first); contacts within 1.17 times their covalent radii and 0.7 Å of both atoms' shortest: O–Mg 5.4 per nm² at 1.95–2.21 Å, Ag–Se 2.7 per nm² at 2.66 Å, Co–Se 1.3 per nm² at 2.72 Å, Co–Mg 1.3 per nm² at 2.75 Å, Ag–Mg 2.7 per nm² at 3.01 Å", "structure": {"cell_A": [[3.854, 3.854, 0.0], [-11.563, 7.709, 0.0], [0.0, 0.0, 56.0]], "symbols": "Mg Se Mg Se Mg Se Mg Se Mg Se Mg Se Mg Se Mg Se Mg Se Mg Se Mg Se Mg Se Mg Se Mg Se Mg Se Mg Se Mg Se Mg Se Mg Se Mg Se Mg Se Mg Se Mg Se Mg Se Mg Se Mg Se Mg Se Mg Se Mg Se Mg Se Mg Se Mg Se Mg Se Mg Se Mg Se O O Ag Co Co Ag O O O O Ag Co Co Ag O O O O Ag Co Co Ag O O O O Ag Co Co Ag O O O O Ag Co Co Ag O O O O Ag Co Co Ag O O O O Ag Co Co Ag O O O O Ag Co Co Ag O O O O Ag Co Co Ag O O O O Ag Co Co Ag O O O O Ag Co Co Ag O O O O Ag Co Co Ag O O O O Ag Co Co Ag O O O O Ag Co Co Ag O O O O Ag Co Co Ag O O O O Ag Co Co Ag O O O O Ag Co Co Ag O O O O Ag Co Co Ag O O O O Ag Co Co Ag O O O O Ag Co Co Ag O O", "substrate_atoms": 70, "positions_from_the_learned_potential_A": [[-7.7, 11.56, 7.63], [-5.78, 9.63, 7.42], [-5.78, 9.64, 10.16], [-7.71, 11.56, 10.26], [-7.71, 11.56, 12.95], [-5.78, 9.64, 12.95], [-5.78, 9.64, 15.68], [-7.71, 11.56, 15.68], [0.0, 0.0, 18.4], [-5.78, 9.64, 18.4], [-5.73, 9.59, 21.18], [-0.06, 0.06, 21.14], [-7.79, 7.8, 24.72], [-5.77, 9.62, 23.77], [-3.85, 7.71, 7.63], [-1.92, 5.77, 7.42], [-1.93, 5.78, 10.16], [-3.86, 7.71, 10.26], [-3.85, 7.71, 12.95], [-1.93, 5.78, 12.95], [-1.93, 5.78, 15.68], [-3.85, 7.71, 15.68], [-3.85, 7.71, 18.4], [-1.93, 5.78, 18.4], [-1.96, 5.82, 21.1], [-3.84, 7.69, 21.14], [-4.02, 4.02, 23.86], [-1.83, 5.69, 23.67], [-7.7, 7.71, 7.63], [-5.78, 5.77, 7.42], [-5.78, 5.78, 10.16], [-7.71, 7.71, 10.26], [-7.71, 7.71, 12.95], [-5.78, 5.78, 12.95], [-5.78, 5.78, 15.68], [-7.71, 7.71, 15.68], [-7.71, 7.71, 18.4], [-5.78, 5.78, 18.4], [-5.88, 5.88, 21.23], [-7.75, 7.75, 21.05], [-3.73, 7.58, 24.17], [-5.97, 5.97, 23.93], [0.01, 3.85, 7.63], [-9.63, 9.63, 7.42], [1.93, 1.93, 10.16], [-0.0, 3.85, 10.26], [0.0, 3.85, 12.95], [-9.64, 9.64, 12.95], [-9.64, 9.64, 15.68], [0.0, 3.85, 15.68], [0.0, 3.85, 18.4], [-9.64, 9.64, 18.4], [-9.57, 9.58, 21.08], [0.09, 3.77, 21.14], [-7.57, 11.44, 23.68], [1.89, 1.97, 24.27], [-3.85, 3.85, 7.63], [-1.92, 1.92, 7.42], [-1.93, 1.93, 10.16], [-3.86, 3.85, 10.26], [-3.85, 3.85, 12.95], [-1.93, 1.93, 12.95], [-1.93, 1.93, 15.68], [-3.85, 3.85, 15.68], [-3.85, 3.85, 18.4], [-1.93, 1.93, 18.4], [-1.96, 1.96, 21.08], [-3.84, 3.84, 21.14], [-0.02, 3.88, 23.73], [-1.95, 1.95, 24.1], [2.34, 3.44, 48.58], [-6.57, 6.57, 47.81], [-1.43, 5.29, 47.89], [1.14, 2.72, 47.51], [-4.8, 6.73, 47.39], [-7.98, 7.98, 47.2], [-4.86, 4.86, 47.13], [1.69, 4.1, 46.29], [-9.37, 9.37, 46.4], [-4.84, 6.77, 45.55], [0.26, 5.53, 45.65], [2.78, 3.0, 45.21], [-4.92, 4.93, 45.22], [-6.28, 8.21, 44.86], [-1.16, 6.94, 44.84], [1.45, 2.41, 44.05], [-7.67, 9.6, 44.11], [-5.07, 5.07, 43.33], [0.01, 3.85, 43.33], [-9.01, 9.02, 42.94], [-1.3, 7.09, 42.94], [-6.5, 6.49, 42.56], [-1.4, 5.26, 42.53], [-8.46, 10.39, 41.78], [-7.93, 7.94, 41.8], [-3.43, 5.35, 41.06], [-0.26, 2.19, 41.01], [-7.38, 9.31, 40.64], [-1.59, 5.45, 40.64], [-4.86, 6.78, 40.26], [-1.69, 3.62, 40.23], [-8.75, 8.75, 39.48], [-6.29, 8.23, 39.5], [-1.79, 5.64, 38.75], [1.38, 2.47, 38.71], [-7.66, 7.67, 38.34], [0.05, 5.74, 38.34], [-5.15, 5.14, 37.96], [-0.05, 3.91, 37.93], [-9.04, 7.11, 37.18], [-6.58, 6.59, 37.2], [-0.15, 5.93, 36.45], [-10.47, 8.54, 36.41], [-6.03, 7.96, 36.04], [-0.24, 4.1, 36.04], [-3.51, 5.43, 35.66], [-0.34, 2.27, 35.63], [-7.4, 7.4, 34.88], [-4.94, 6.88, 34.9], [-0.44, 4.29, 34.15], [-8.83, 8.83, 34.11], [-6.31, 6.32, 33.74], [1.4, 4.39, 33.74], [-1.87, 5.72, 33.36], [1.3, 2.56, 33.33], [-7.69, 5.76, 32.58], [-5.23, 5.24, 32.6], [1.2, 4.58, 31.85], [-9.12, 7.19, 31.81], [-4.68, 6.61, 31.44], [1.11, 2.75, 31.44], [-0.19, 5.97, 31.02], [-10.54, 8.62, 31.05], [-6.02, 6.02, 30.28], [-3.56, 5.5, 30.34], [0.97, 2.89, 29.53], [-7.42, 7.42, 29.48], [-4.91, 4.92, 29.19], [2.81, 2.98, 29.17], [-0.45, 4.31, 28.59], [-8.84, 8.85, 28.76], [-6.29, 4.41, 28.07], [-1.96, 5.82, 27.99], [2.7, 3.12, 27.29], [-7.67, 5.74, 27.11], [-1.49, 7.24, 26.88], [-9.01, 9.02, 26.9], [1.28, 4.5, 26.32], [-9.04, 7.21, 26.43], [-4.42, 4.43, 25.74], [0.42, 1.51, 48.58], [-4.64, 8.5, 47.81], [-3.35, 3.36, 47.89], [-0.79, 0.79, 47.51], [-6.73, 4.81, 47.39], [-6.05, 9.91, 47.2], [-2.93, 6.79, 47.13], [-0.24, 2.17, 46.29], [-7.44, 11.3, 46.4], [-6.77, 4.85, 45.55], [-1.67, 3.61, 45.65], [0.86, 1.07, 45.21], [-3.0, 6.85, 45.22], [-8.21, 6.28, 44.86], [-3.08, 5.02, 44.84], [-0.48, 0.48, 44.05], [-9.6, 7.67, 44.11], [-3.14, 7.0, 43.33], [-1.92, 1.92, 43.33], [-7.09, 10.94, 42.94], [-3.23, 5.16, 42.94], [-4.57, 8.42, 42.56], [-3.32, 3.34, 42.53], [-10.39, 8.46, 41.78], [-6.0, 9.87, 41.8], [-1.5, 7.28, 41.06], [1.67, 4.11, 41.01], [-9.3, 7.38, 40.64], [-3.52, 3.52, 40.64], [-6.79, 4.85, 40.26], [0.24, 5.55, 40.23], [-6.82, 10.67, 39.48], [-8.22, 6.3, 39.5], [-3.72, 3.71, 38.75], [-0.55, 0.55, 38.71], [-5.74, 9.59, 38.34], [-1.88, 3.81, 38.34], [-3.22, 7.07, 37.96], [-1.97, 1.99, 37.93], [-7.11, 9.04, 37.18], [-4.65, 8.52, 37.2], [-2.08, 4.0, 36.45], [-8.54, 10.47, 36.41], [-7.95, 6.03, 36.04], [-2.17, 2.17, 36.04], [-1.58, 7.36, 35.66], [1.59, 4.2, 35.63], [-5.47, 9.32, 34.88], [-6.87, 4.95, 34.9], [-2.37, 2.36, 34.15], [-6.91, 10.76, 34.11], [-4.39, 8.24, 33.74], [-0.53, 2.46, 33.74], [-3.8, 3.79, 33.36], [-0.62, 0.64, 33.33], [-5.76, 7.69, 32.58], [-3.3, 7.17, 32.6], [-0.73, 2.65, 31.85], [-7.19, 9.12, 31.81], [-6.6, 4.68, 31.44], [-0.82, 0.82, 31.44], [-2.12, 4.05, 31.02], [-8.62, 10.55, 31.05], [-4.1, 7.96, 30.29], [-1.64, 7.42, 30.34], [-0.97, 0.97, 29.54], [-5.49, 9.35, 29.5], [-3.01, 6.87, 29.19], [0.88, 1.05, 29.17], [-2.37, 2.37, 28.66], [-6.91, 10.77, 28.8], [-4.4, 6.29, 28.07], [-3.82, 3.83, 28.0], [0.74, 1.16, 27.29], [-5.74, 7.67, 27.12], [-3.38, 5.34, 26.88], [-6.99, 10.85, 26.94], [-0.64, 2.57, 26.31], [-7.2, 9.04, 26.44], [-3.1, 6.96, 25.95]], "relaxed_positions_A": [[-7.7, 11.56, 7.63], [-5.78, 9.63, 7.42], [-5.78, 9.64, 10.16], [-7.71, 11.56, 10.26], [-7.71, 11.56, 12.95], [-5.78, 9.64, 12.95], [-5.78, 9.64, 15.68], [-7.71, 11.56, 15.68], [0.0, 0.0, 18.4], [-5.78, 9.64, 18.4], [-5.73, 9.59, 21.22], [-0.06, 0.07, 21.15], [-7.8, 7.81, 24.79], [-5.82, 9.68, 23.83], [-3.85, 7.71, 7.63], [-1.92, 5.77, 7.42], [-1.93, 5.78, 10.16], [-3.86, 7.71, 10.26], [-3.85, 7.71, 12.95], [-1.93, 5.78, 12.95], [-1.93, 5.78, 15.68], [-3.85, 7.71, 15.68], [-3.85, 7.71, 18.4], [-1.93, 5.78, 18.4], [-1.96, 5.81, 21.12], [-3.84, 7.69, 21.18], [-4.05, 4.05, 23.89], [-1.81, 5.66, 23.75], [-7.7, 7.71, 7.63], [-5.78, 5.77, 7.42], [-5.78, 5.78, 10.16], [-7.71, 7.71, 10.26], [-7.71, 7.71, 12.95], [-5.78, 5.78, 12.95], [-5.78, 5.78, 15.68], [-7.71, 7.71, 15.68], [-7.71, 7.71, 18.4], [-5.78, 5.78, 18.4], [-5.89, 5.9, 21.24], [-7.76, 7.76, 21.05], [-3.72, 7.57, 24.24], [-6.01, 6.01, 23.95], [0.01, 3.85, 7.63], [-9.63, 9.63, 7.42], [1.93, 1.93, 10.16], [-0.0, 3.85, 10.26], [0.0, 3.85, 12.95], [-9.64, 9.64, 12.95], [-9.64, 9.64, 15.68], [0.0, 3.85, 15.68], [0.0, 3.85, 18.4], [-9.64, 9.64, 18.4], [-9.58, 9.58, 21.03], [0.08, 3.77, 21.11], [-7.64, 11.49, 23.7], [1.85, 2.01, 24.39], [-3.85, 3.85, 7.63], [-1.92, 1.92, 7.42], [-1.93, 1.93, 10.16], [-3.86, 3.85, 10.26], [-3.85, 3.85, 12.95], [-1.93, 1.93, 12.95], [-1.93, 1.93, 15.68], [-3.85, 3.85, 15.68], [-3.85, 3.85, 18.4], [-1.93, 1.93, 18.4], [-1.97, 1.97, 21.06], [-3.85, 3.85, 21.17], [-0.01, 3.87, 23.66], [-1.94, 1.94, 24.06], [2.37, 3.42, 48.58], [-6.55, 6.55, 47.82], [-1.4, 5.27, 47.9], [1.16, 2.7, 47.51], [-4.78, 6.71, 47.39], [-7.95, 7.96, 47.21], [-4.83, 4.84, 47.13], [1.71, 4.08, 46.3], [-9.34, 9.35, 46.4], [-4.82, 6.75, 45.56], [0.28, 5.51, 45.66], [2.81, 2.98, 45.22], [-4.9, 4.91, 45.23], [-6.26, 8.18, 44.87], [-1.13, 6.92, 44.85], [1.47, 2.39, 44.05], [-7.65, 9.58, 44.11], [-5.04, 5.05, 43.34], [0.03, 3.83, 43.33], [-8.99, 9.0, 42.95], [-1.28, 7.07, 42.95], [-6.47, 6.47, 42.57], [-1.37, 5.24, 42.54], [-8.44, 10.36, 41.79], [-7.91, 7.92, 41.81], [-3.4, 5.33, 41.06], [-0.23, 2.16, 41.02], [-7.35, 9.28, 40.65], [-1.57, 5.43, 40.65], [-4.84, 6.76, 40.27], [-1.66, 3.6, 40.24], [-8.73, 8.73, 39.49], [-6.27, 8.21, 39.51], [-1.76, 5.62, 38.76], [1.4, 2.45, 38.72], [-7.64, 7.65, 38.35], [0.07, 5.72, 38.35], [-5.12, 5.12, 37.97], [-0.02, 3.89, 37.93], [-9.01, 7.09, 37.19], [-6.56, 6.57, 37.21], [-0.13, 5.91, 36.46], [-10.45, 8.52, 36.42], [-6.0, 7.93, 36.05], [-0.22, 4.08, 36.05], [-3.49, 5.41, 35.66], [-0.31, 2.25, 35.63], [-7.38, 7.38, 34.88], [-4.92, 6.86, 34.91], [-0.42, 4.27, 34.16], [-8.81, 8.81, 34.11], [-6.29, 6.3, 33.74], [1.42, 4.37, 33.75], [-1.85, 5.69, 33.36], [1.33, 2.54, 33.33], [-7.66, 5.74, 32.58], [-5.21, 5.22, 32.6], [1.22, 4.56, 31.86], [-9.1, 7.17, 31.81], [-4.65, 6.58, 31.44], [1.13, 2.73, 31.44], [-0.18, 5.95, 31.05], [-10.52, 8.6, 31.06], [-6.0, 6.01, 30.28], [-3.53, 5.47, 30.36], [0.96, 2.9, 29.53], [-7.4, 7.4, 29.46], [-4.89, 4.89, 29.21], [2.81, 2.98, 29.17], [-0.45, 4.3, 28.64], [-8.84, 8.84, 28.79], [-6.26, 4.38, 28.08], [-1.93, 5.79, 28.05], [2.69, 3.14, 27.31], [-7.64, 5.71, 27.1], [-1.45, 7.21, 26.91], [-9.02, 9.03, 26.93], [1.26, 4.52, 26.31], [-9.04, 7.22, 26.52], [-4.43, 4.43, 25.76], [0.44, 1.49, 48.58], [-4.62, 8.48, 47.82], [-3.33, 3.34, 47.9], [-0.77, 0.77, 47.51], [-6.71, 4.79, 47.39], [-6.03, 9.89, 47.21], [-2.91, 6.77, 47.13], [-0.22, 2.15, 46.3], [-7.42, 11.28, 46.4], [-6.74, 4.82, 45.56], [-1.65, 3.58, 45.66], [0.88, 1.05, 45.22], [-2.97, 6.83, 45.23], [-8.18, 6.26, 44.87], [-3.06, 5.0, 44.85], [-0.46, 0.46, 44.05], [-9.57, 7.65, 44.11], [-3.11, 6.97, 43.34], [-1.9, 1.9, 43.33], [-7.06, 10.92, 42.95], [-3.21, 5.14, 42.95], [-4.55, 8.39, 42.57], [-3.3, 3.31, 42.54], [-10.36, 8.44, 41.79], [-5.98, 9.84, 41.81], [-1.48, 7.26, 41.06], [1.69, 4.09, 41.02], [-9.28, 7.36, 40.65], [-3.5, 3.5, 40.65], [-6.76, 4.83, 40.27], [0.27, 5.53, 40.24], [-6.8, 10.65, 39.49], [-8.2, 6.28, 39.51], [-3.69, 3.69, 38.76], [-0.52, 0.53, 38.72], [-5.71, 9.57, 38.35], [-1.86, 3.79, 38.35], [-3.2, 7.04, 37.97], [-1.95, 1.96, 37.93], [-7.09, 9.01, 37.19], [-4.63, 8.49, 37.21], [-2.05, 3.98, 36.46], [-8.52, 10.45, 36.42], [-7.93, 6.01, 36.05], [-2.15, 2.15, 36.05], [-1.56, 7.33, 35.66], [1.62, 4.18, 35.63], [-5.45, 9.3, 34.88], [-6.85, 4.93, 34.91], [-2.34, 2.34, 34.16], [-6.88, 10.74, 34.11], [-4.36, 8.22, 33.74], [-0.51, 2.44, 33.75], [-3.77, 3.77, 33.36], [-0.6, 0.61, 33.33], [-5.74, 7.66, 32.58], [-3.28, 7.14, 32.6], [-0.7, 2.63, 31.86], [-7.17, 9.1, 31.81], [-6.58, 4.66, 31.44], [-0.8, 0.8, 31.44], [-2.1, 4.03, 31.05], [-8.59, 10.52, 31.06], [-4.09, 7.95, 30.29], [-1.61, 7.39, 30.36], [-0.97, 0.97, 29.54], [-5.47, 9.33, 29.47], [-2.99, 6.85, 29.21], [0.88, 1.05, 29.17], [-2.36, 2.36, 28.68], [-6.91, 10.77, 28.8], [-4.37, 6.26, 28.08], [-3.79, 3.79, 28.03], [0.72, 1.17, 27.31], [-5.71, 7.65, 27.11], [-3.35, 5.3, 26.91], [-7.01, 10.87, 26.96], [-0.66, 2.59, 26.31], [-7.21, 9.05, 26.52], [-3.06, 6.92, 26.01]], "largest_force_eV_per_A": 0.056}, "notes_on_the_results": {"warnings": ["Alone, the slab of AgCoO₂ has states deep in its gap, as a face that isn't fully reconstructed does. Its bare levels, the dipole and the work may therefore be far from a real surface's, and so may the line-up where the crystals hardly bond.", "The joined cell has next to no gap in r²SCAN, so the offsets depend on how the states there are filled."]}, "run_times": ["structure search with the learned potential PET-MAD and D3 (230 atoms): 407 s on 16 vCPUs (AMD EPYC).", "r²SCAN+rVV10 potentials and edges of a bulk crystal in our DFT code, 2 runs (2 to 8 atoms): 4 to 5 s each on 16 vCPUs (AMD EPYC).", "HSE06 band edges of a bulk crystal in our DFT code, 2 runs (2 to 8 atoms): 6 to 9 s each on 16 vCPUs (AMD EPYC).", "r²SCAN+rVV10 relaxation of a slab in our DFT code, 5 runs (70 to 230 atoms): 93 to 2,852 s each on 16 vCPUs (AMD EPYC, Intel Xeon).", "r²SCAN+rVV10 single point of a slab in our DFT code, 5 runs (70 to 230 atoms): 50 to 1,025 s each on 16 vCPUs (AMD EPYC, Intel Xeon)."]}